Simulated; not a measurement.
{"material": "I4₁/a NbO₂(100) on F-43m SiC(110)", "family": "junctions of semiconductors and insulators", "design": {"substrate": "SiC", "film": "NbO2", "fit": 1}, "method": "One abrupt interface between two stoichiometric slabs in vacuum, at 0 K, with the film strained to the substrate. Indices are on the axes of each space group's standard setting. Each crystal was relaxed beforehand in r²SCAN+rVV10 in VASP. The learned potential PET-MAD ranked its faces and endings, and with D3 chose the arrangement, and but for magnetic metals and some other magnets set the film's thinning and inner displacements and each slab's far face, which DFT holds as they are. r²SCAN+rVV10 in our DFT code (PAW, 480 eV, dipole correction) relaxed up to 6 Å on each side of the interface, and the same atoms of each slab alone, for up to three pairs of endings. The values are those of the pair with the highest work of separation less the cost of its two cuts, which is the potential's less what the bare slabs gain in DFT. Band edges are those of the unstrained bulk crystals in HSE06, plus any spin–orbit shift from r²SCAN in VASP, lined up by the atoms' potentials in each slab's middle, and followed to the interface along any field there.", "check_against_measurements": {"summary": "The valence offsets were compared with published measurements on 103 pairs, whatever face was measured, and the conduction offsets on 40, many of them derived from measured gaps. They were 0.91 and 0.93 eV off (root mean square). Half of the valence offsets were within 0.38 eV, but 19 missed by over 1 eV, and the worst by 3.9 eV. Sorted afterwards, those with a face that is said to be made neutral by a partly filled plane, or with a warning of a field, did no better than predicting no change, and those with a gap of over 6 eV were about 1.2 eV off. The work and the dipole are unchecked. About a fifth of the library was added after this comparison: most of its magnets, ordered alloys and semimetals, every crystal of over 24 atoms, and those with Pr, Nd or a noble gas.", "properties": {"valence offset": {"bar": "missed, with a mean error in a change of 0.92 eV, against a bar of 0.35 and 1.76 for predicting no change", "least_change_taken_as_resolved": "0.95 eV"}, "conduction offset": {"bar": "missed, with a mean error in a change of 0.70 eV, against a bar of 0.35 and 1.42 for predicting no change", "least_change_taken_as_resolved": "0.95 eV"}}}, "known_limit": "Our DFT code often warns that a k-mesh, which is shifted off Γ, lacks the crystal's symmetry. For 107 bulk crystals with that warning, the HSE06 gaps were within 0.1 eV of VASP's. Its effect on the slabs is untested.", "warnings": ["Only those faces of NbO₂ that have small cells were tried, so it may have one of lower energy.", "Nothing tests how far the two crystals would react in time, or whether this interface could be grown. Other faces, endings or oxygen contents can give very different values."], "caution": "Some of these results are doubtful; see the notes after them.", "substrate": {"formula": "SiC", "space_group": "F-43m", "lattice_lengths_A": [4.35, 4.35, 4.35], "face": "(110)", "cells_in_the_ending": 1, "outer_planes_before_relaxing": "SiC, SiC at 1.5 Å", "on_the_relaxed_bare_face": "each element's outermost atom lies at a depth of 0.0 Å for C and 0.2 Å for Si", "hse06_gap_eV": 2.22, "r2scan_rvv10_gap_without_spin_orbit_coupling_eV": 1.68, "spin_orbit_coupling_included": false, "bare_ionisation_energy_eV": 6.72, "bare_electron_affinity_eV": 4.49}, "film": {"formula": "NbO2", "space_group": "I4_1/a", "lattice_lengths_A": [13.685, 13.685, 5.986], "face": "(100)", "cells_in_the_ending": 1, "outer_planes_before_relaxing": "O₄, Nb₈O₈ at 1.5 Å, O₄ at 3.0 Å", "on_the_relaxed_bare_face": "each element's outermost atom lies at a depth of 0.0 Å for O and 1.1 Å for Nb", "note": "The lattice lengths are the unstrained crystal's, and the bare levels the strained film's.", "hse06_gap_eV": 1.52, "r2scan_rvv10_gap_without_spin_orbit_coupling_eV": 0.72, "spin_orbit_coupling_included": true, "bare_ionisation_energy_eV": 5.55, "bare_electron_affinity_eV": 4.03}, "fit": "1 cell of NbO₂(100) on 6 of SiC(110), with [001] along [1-10], in 80.3 Å² and 336 atoms; the film is strained by +2.8% and −4.6% in the plane and +0.4% along its normal", "values": {"valence_offset_eV": -0.11, "conduction_offset_eV": -0.82, "work_of_separation_J_per_m2": 2.55, "shortest_distance_across_A": 1.68, "interface_dipole_eV": -1.28, "alignment": "between types I and II, as the two valence edges are nearly level"}, "standard_errors": {"work_of_separation_J_per_m2": 0.04, "valence_offset_eV": 0.06, "conduction_offset_eV": 0.06, "interface_dipole_eV": 0.02, "shortest_distance_across_A": 0.01}, "definitions": {"valence_offset_eV": "The film's valence edge less the substrate's.", "conduction_offset_eV": "The film's conduction edge less the substrate's.", "work_of_separation_J_per_m2": "The energy to part the interface into two relaxed slabs, with the film still strained.", "shortest_distance_across_A": "The shortest distance between an atom of the substrate and one of the film.", "interface_dipole_eV": "How far joining raises the film's levels against the substrate's, from where a common vacuum level puts them.", "standard_errors": "Rough allowances for tied endings, a field in a slab, charge in r²SCAN's bands or a semimetal's gap on the k-mesh. They aren't statistical, and leave out the method's own error."}, "search": ["the learned potential PET-MAD, with D3's dispersion, relaxed 32 placings of 2 pairs of endings, and has a work of separation of 2.53 J/m² for this one", "SiC ends, before relaxing and in one cell of its face, in SiC, SiC at 1.5 Å", "NbO₂ ends, before relaxing and in one cell of its face, in O₄, Nb₈O₈ at 1.5 Å, O₄ at 3.0 Å"], "other_endings": ["in the same DFT with NbO₂ ending in another arrangement of the same planes, which ranks 0.15 J/m² behind: valence offset −0.24 eV, conduction offset −0.95 eV, dipole −1.33 eV and work of separation 2.48 J/m², with a bare ionisation energy of 5.63 eV for NbO₂ and O–Si nearest across (its joined cell's furthest atom, of O, moved 1.21 Å; less sure, for next to no gap in the joined cell, states deep in a bare slab's gap, a rearranged joined cell and a slab that may have changed form)", "another pair of endings ties with the first, in this ranking or in the potential's alone, so its values could have come first"], "bonding": "shortest distance across 1.68 Å (O–Si, the film's atom first); contacts within 1.17 times their covalent radii and 0.7 Å of both atoms' shortest: O–Si 5.0 per nm² at 1.68–1.70 Å, Nb–C 7.5 per nm² at 2.33–2.61 Å, Nb–Si 2.5 per nm² at 2.68–2.70 Å", "structure": {"cell_A": [[6.152, 0.0, 0.0], [0.0, 13.051, 0.0], [0.0, 0.0, 60.48]], "symbols": "Si C Si C Si C Si C Si C Si C Si C Si C Si C Si C Si C Si C Si C Si C Si C Si C Si C Si C Si C Si C Si C Si C Si C Si C Si C Si C Si C Si C Si C Si C Si C Si C Si C Si C Si C Si C Si C Si C Si C Si C Si C Si C Si C Si C Si C Si C Si C Si C Si C Si C Si C Si C Si C Si C Si C Si C Si C Si C Si C Si C Si C Si C Si C Si C Si C Si C Si C Si C Si C Si C Si C Si C O O O O Nb Nb O O Nb Nb O O Nb Nb O O O O Nb Nb O O O O O O O O Nb Nb O O O O Nb Nb O O Nb Nb O O Nb Nb O O O O O O O O Nb Nb O O Nb Nb O O Nb Nb O O O O Nb Nb O O O O O O O O Nb Nb O O O O Nb Nb O O Nb Nb O O Nb Nb O O O O O O O O Nb Nb Nb Nb O O O O Nb Nb O O O O Nb Nb O O O O O O O O Nb Nb O O O O Nb Nb O O Nb Nb O O Nb Nb O O O O O O O O Nb Nb O O Nb Nb O O Nb Nb O O O O Nb Nb O O O O O O O O Nb Nb O O O O Nb Nb O O Nb Nb O O Nb Nb O O O O", "substrate_atoms": 144, "positions_from_the_learned_potential_A": [[1.53, 1.95, 8.18], [6.15, 1.13, 7.94], [6.15, 0.0, 9.41], [1.54, 3.29, 9.44], [1.54, 2.17, 11.02], [6.15, 1.08, 10.99], [6.15, 0.0, 12.53], [1.54, 3.27, 12.53], [1.54, 2.18, 14.07], [0.0, 1.09, 14.07], [0.0, 0.0, 15.61], [1.54, 3.26, 15.61], [1.54, 2.18, 17.14], [0.0, 1.09, 17.14], [0.0, 0.0, 18.68], [1.54, 3.26, 18.68], [1.54, 2.19, 20.22], [6.15, 1.1, 20.2], [0.0, 13.05, 21.71], [1.54, 3.28, 21.76], [1.53, 2.17, 23.29], [0.0, 1.08, 23.21], [0.0, 0.01, 24.73], [1.56, 3.13, 24.88], [1.53, 6.3, 8.18], [6.15, 5.48, 7.94], [6.15, 4.35, 9.41], [1.54, 7.64, 9.44], [1.54, 6.52, 11.02], [6.15, 5.43, 10.99], [6.15, 4.35, 12.53], [1.54, 7.62, 12.53], [1.54, 6.53, 14.07], [0.0, 5.44, 14.07], [0.0, 4.35, 15.61], [1.54, 7.61, 15.61], [1.54, 6.53, 17.14], [0.0, 5.44, 17.14], [0.0, 4.35, 18.68], [1.54, 7.61, 18.68], [1.54, 6.52, 20.24], [0.0, 5.44, 20.23], [0.0, 4.36, 21.78], [1.54, 7.59, 21.79], [1.54, 6.49, 23.4], [6.15, 5.4, 23.37], [0.0, 4.18, 24.87], [1.56, 7.7, 24.82], [1.53, 10.65, 8.18], [6.15, 9.83, 7.94], [6.15, 8.7, 9.41], [1.54, 11.99, 9.44], [1.54, 10.87, 11.02], [6.15, 9.79, 10.99], [6.15, 8.7, 12.53], [1.54, 11.97, 12.53], [1.54, 10.88, 14.07], [0.0, 9.79, 14.07], [0.0, 8.7, 15.61], [1.54, 11.96, 15.61], [1.54, 10.88, 17.14], [0.0, 9.79, 17.14], [0.0, 8.7, 18.68], [1.54, 11.96, 18.68], [1.54, 10.87, 20.22], [6.15, 9.78, 20.21], [6.15, 8.69, 21.75], [1.54, 11.97, 21.73], [1.54, 10.91, 23.31], [6.15, 9.84, 23.25], [0.0, 8.66, 24.66], [1.56, 12.02, 24.85], [4.61, 1.95, 8.18], [3.07, 1.13, 7.94], [3.08, 0.0, 9.41], [4.61, 3.29, 9.44], [4.61, 2.17, 11.02], [3.07, 1.08, 10.99], [3.08, 0.0, 12.53], [4.61, 3.27, 12.53], [4.61, 2.18, 14.07], [3.08, 1.09, 14.07], [3.08, 0.0, 15.61], [4.61, 3.26, 15.61], [4.61, 2.18, 17.14], [3.08, 1.09, 17.14], [3.08, 0.0, 18.68], [4.61, 3.26, 18.68], [4.62, 2.19, 20.22], [3.08, 1.1, 20.19], [3.08, 13.05, 21.69], [4.62, 3.28, 21.76], [4.62, 2.17, 23.3], [3.08, 1.11, 23.17], [3.08, 13.03, 24.59], [4.59, 3.13, 24.88], [4.61, 6.3, 8.18], [3.07, 5.48, 7.94], [3.08, 4.35, 9.41], [4.61, 7.64, 9.44], [4.61, 6.52, 11.02], [3.07, 5.43, 10.99], [3.08, 4.35, 12.53], [4.61, 7.62, 12.53], [4.61, 6.53, 14.07], [3.08, 5.44, 14.07], [3.08, 4.35, 15.61], [4.61, 7.61, 15.61], [4.61, 6.53, 17.14], [3.08, 5.44, 17.14], [3.08, 4.35, 18.68], [4.61, 7.61, 18.68], [4.62, 6.52, 20.24], [3.08, 5.44, 20.22], [3.08, 4.36, 21.77], [4.62, 7.59, 21.79], [4.61, 6.49, 23.4], [3.08, 5.42, 23.33], [3.08, 4.22, 24.82], [4.6, 7.7, 24.82], [4.61, 10.65, 8.18], [3.07, 9.83, 7.94], [3.08, 8.7, 9.41], [4.61, 11.99, 9.44], [4.61, 10.87, 11.02], [3.07, 9.79, 10.99], [3.08, 8.7, 12.53], [4.61, 11.97, 12.53], [4.61, 10.88, 14.07], [3.08, 9.79, 14.07], [3.08, 8.7, 15.61], [4.61, 11.96, 15.61], [4.61, 10.88, 17.14], [3.08, 9.79, 17.14], [3.08, 8.7, 18.68], [4.61, 11.96, 18.68], [4.62, 10.87, 20.22], [3.08, 9.78, 20.2], [3.08, 8.69, 21.73], [4.62, 11.97, 21.73], [4.62, 10.91, 23.31], [3.08, 9.85, 23.2], [3.08, 8.67, 24.59], [4.6, 12.02, 24.85], [0.01, 12.1, 52.54], [0.01, 5.56, 52.54], [3.08, 12.17, 52.36], [3.09, 5.64, 52.35], [0.0, 8.64, 51.06], [0.01, 2.12, 51.06], [4.36, 7.64, 51.13], [1.8, 1.11, 51.11], [1.48, 12.18, 51.29], [4.71, 5.67, 51.3], [1.45, 3.54, 51.45], [4.72, 10.07, 51.46], [4.7, 12.19, 51.3], [1.48, 5.66, 51.29], [4.72, 3.55, 51.45], [1.45, 10.06, 51.46], [1.8, 7.64, 51.11], [4.37, 1.11, 51.13], [3.09, 2.64, 50.73], [3.09, 9.18, 50.73], [3.08, 11.47, 49.91], [3.08, 4.96, 49.91], [6.15, 12.03, 49.8], [6.15, 5.5, 49.79], [6.15, 8.59, 49.2], [6.15, 2.07, 49.2], [3.08, 8.81, 48.89], [3.08, 2.28, 48.89], [3.08, 4.96, 47.84], [3.08, 11.49, 47.84], [4.38, 0.01, 47.83], [1.77, 6.54, 47.82], [1.39, 4.02, 47.73], [4.77, 10.55, 47.72], [1.33, 8.45, 47.62], [4.83, 1.92, 47.61], [4.77, 4.02, 47.72], [1.39, 10.55, 47.73], [4.83, 8.44, 47.62], [1.33, 1.92, 47.62], [1.77, 0.01, 47.83], [4.38, 6.53, 47.83], [0.0, 12.1, 47.6], [0.0, 5.57, 47.61], [3.08, 8.55, 46.33], [3.08, 2.03, 46.33], [6.15, 8.72, 46.13], [0.01, 2.2, 46.13], [3.08, 5.26, 45.82], [3.08, 11.78, 45.82], [6.15, 5.42, 45.63], [6.15, 11.95, 45.63], [3.09, 1.9, 44.4], [3.07, 8.45, 44.4], [1.34, 0.88, 44.23], [4.81, 7.41, 44.23], [4.4, 5.51, 44.29], [1.77, 12.04, 44.29], [4.52, 9.96, 44.25], [1.64, 3.43, 44.26], [1.75, 5.48, 44.29], [4.41, 12.01, 44.29], [1.65, 9.98, 44.25], [4.5, 3.44, 44.26], [4.84, 0.87, 44.22], [1.31, 7.39, 44.21], [0.02, 8.92, 44.07], [6.14, 2.41, 44.07], [6.14, 5.24, 42.96], [0.0, 11.78, 42.95], [3.09, 5.41, 42.73], [3.06, 11.94, 42.72], [3.06, 2.04, 42.36], [3.09, 8.57, 42.36], [6.15, 2.22, 42.12], [0.0, 8.75, 42.12], [6.15, 11.52, 41.03], [0.01, 5.0, 41.03], [1.32, 6.57, 40.87], [4.82, 0.05, 40.85], [4.52, 10.53, 40.82], [1.64, 4.01, 40.82], [4.41, 1.95, 40.8], [1.76, 8.47, 40.8], [1.65, 10.55, 40.8], [4.51, 4.02, 40.81], [1.76, 1.93, 40.79], [4.41, 8.46, 40.8], [4.82, 6.56, 40.86], [1.33, 0.03, 40.86], [3.07, 5.59, 40.68], [3.09, 12.12, 40.68], [0.0, 2.02, 39.46], [0.0, 8.55, 39.46], [3.07, 2.19, 39.27], [3.09, 8.72, 39.27], [0.0, 11.78, 38.96], [0.0, 5.26, 38.96], [3.07, 11.94, 38.76], [3.07, 5.42, 38.76], [0.01, 8.43, 37.53], [6.14, 1.92, 37.53], [1.32, 12.04, 37.42], [4.84, 5.51, 37.43], [4.41, 7.41, 37.36], [1.74, 0.88, 37.36], [1.45, 3.44, 37.39], [4.72, 9.96, 37.4], [4.83, 12.01, 37.42], [1.33, 5.48, 37.42], [4.72, 3.46, 37.39], [1.43, 9.97, 37.39], [1.76, 7.4, 37.36], [4.39, 0.86, 37.35], [3.1, 2.39, 37.21], [3.07, 8.94, 37.21], [3.07, 11.76, 36.09], [3.08, 5.25, 36.08], [0.01, 11.94, 35.86], [6.14, 5.42, 35.86], [6.14, 8.56, 35.5], [0.02, 2.04, 35.5], [3.08, 8.75, 35.26], [3.08, 2.23, 35.25], [3.07, 4.99, 34.17], [3.08, 11.52, 34.16], [4.4, 0.05, 34.0], [1.75, 6.58, 33.98], [1.45, 4.01, 33.95], [4.71, 10.53, 33.95], [1.33, 8.48, 33.93], [4.83, 1.94, 33.93], [4.73, 4.02, 33.93], [1.43, 10.55, 33.94], [4.84, 8.46, 33.93], [1.33, 1.93, 33.93], [1.75, 0.03, 33.99], [4.4, 6.55, 33.99], [6.14, 12.11, 33.82], [0.02, 5.59, 33.81], [3.08, 8.55, 32.59], [3.08, 2.03, 32.6], [6.15, 8.72, 32.4], [0.01, 2.2, 32.4], [3.08, 5.26, 32.09], [3.08, 11.78, 32.09], [6.15, 5.42, 31.89], [6.15, 11.95, 31.9], [3.08, 1.86, 30.59], [3.08, 8.39, 30.65], [1.3, 0.93, 30.44], [4.84, 7.41, 30.52], [4.4, 5.52, 30.6], [1.75, 12.08, 30.58], [4.46, 9.94, 30.58], [1.72, 3.41, 30.59], [1.76, 5.52, 30.6], [4.41, 12.08, 30.58], [1.69, 9.94, 30.58], [4.43, 3.41, 30.58], [4.85, 0.93, 30.44], [1.31, 7.41, 30.52], [0.0, 9.05, 30.36], [0.0, 2.57, 30.32], [0.0, 4.86, 29.48], [6.15, 11.54, 29.37], [3.08, 5.43, 29.07], [3.08, 11.96, 29.1], [3.08, 1.94, 28.45], [3.07, 8.37, 28.61], [6.15, 2.3, 28.35], [0.0, 8.6, 28.47], [0.0, 11.48, 27.38], [0.0, 4.96, 27.47], [1.29, 6.51, 27.39], [4.75, 12.96, 27.52], [4.48, 10.51, 27.65], [1.73, 4.06, 27.39], [4.56, 2.08, 26.95], [1.65, 8.47, 27.1], [1.67, 10.51, 27.65], [4.42, 4.06, 27.4], [1.6, 2.08, 26.95], [4.5, 8.47, 27.1], [4.87, 6.51, 27.39], [1.41, 12.96, 27.52], [3.08, 5.67, 27.06], [3.08, 11.87, 27.05], [6.15, 1.19, 25.92], [0.0, 9.52, 26.12], [3.08, 0.91, 26.0], [3.08, 9.58, 26.0]], "relaxed_positions_A": [[1.53, 1.95, 8.18], [6.15, 1.13, 7.94], [6.15, 0.0, 9.41], [1.54, 3.29, 9.44], [1.54, 2.17, 11.02], [6.15, 1.08, 10.99], [6.15, 0.0, 12.53], [1.54, 3.27, 12.53], [1.54, 2.18, 14.07], [0.0, 1.09, 14.07], [0.0, 0.0, 15.61], [1.54, 3.26, 15.61], [1.54, 2.18, 17.14], [0.0, 1.09, 17.14], [0.0, 0.0, 18.68], [1.54, 3.26, 18.68], [1.53, 2.19, 20.22], [6.15, 1.1, 20.2], [0.0, 13.05, 21.72], [1.53, 3.28, 21.77], [1.53, 2.17, 23.3], [-0.0, 1.07, 23.24], [0.0, -0.02, 24.75], [1.56, 3.13, 24.89], [1.53, 6.3, 8.18], [6.15, 5.48, 7.94], [6.15, 4.35, 9.41], [1.54, 7.64, 9.44], [1.54, 6.52, 11.02], [6.15, 5.43, 10.99], [6.15, 4.35, 12.53], [1.54, 7.62, 12.53], [1.54, 6.53, 14.07], [0.0, 5.44, 14.07], [0.0, 4.35, 15.61], [1.54, 7.61, 15.61], [1.54, 6.53, 17.14], [0.0, 5.44, 17.14], [0.0, 4.35, 18.68], [1.54, 7.61, 18.68], [1.54, 6.52, 20.24], [-0.0, 5.44, 20.24], [-0.0, 4.36, 21.79], [1.54, 7.59, 21.81], [1.54, 6.48, 23.4], [6.15, 5.4, 23.39], [0.0, 4.18, 24.92], [1.56, 7.69, 24.85], [1.53, 10.65, 8.18], [6.15, 9.83, 7.94], [6.15, 8.7, 9.41], [1.54, 11.99, 9.44], [1.54, 10.87, 11.02], [6.15, 9.79, 10.99], [6.15, 8.7, 12.53], [1.54, 11.97, 12.53], [1.54, 10.88, 14.07], [0.0, 9.79, 14.07], [0.0, 8.7, 15.61], [1.54, 11.96, 15.61], [1.54, 10.88, 17.14], [0.0, 9.79, 17.14], [0.0, 8.7, 18.68], [1.54, 11.96, 18.68], [1.54, 10.87, 20.22], [6.15, 9.78, 20.22], [6.15, 8.7, 21.76], [1.54, 11.97, 21.74], [1.55, 10.92, 23.33], [6.15, 9.85, 23.27], [-0.0, 8.66, 24.66], [1.59, 12.04, 24.86], [4.61, 1.95, 8.18], [3.07, 1.13, 7.94], [3.08, 0.0, 9.41], [4.61, 3.29, 9.44], [4.61, 2.17, 11.02], [3.07, 1.08, 10.99], [3.08, 0.0, 12.53], [4.61, 3.27, 12.53], [4.61, 2.18, 14.07], [3.08, 1.09, 14.07], [3.08, 0.0, 15.61], [4.61, 3.26, 15.61], [4.61, 2.18, 17.14], [3.08, 1.09, 17.14], [3.08, 0.0, 18.68], [4.61, 3.26, 18.68], [4.62, 2.19, 20.22], [3.08, 1.1, 20.19], [3.08, 13.05, 21.69], [4.62, 3.28, 21.77], [4.62, 2.17, 23.3], [3.08, 1.13, 23.16], [3.08, 13.1, 24.59], [4.59, 3.13, 24.89], [4.61, 6.3, 8.18], [3.07, 5.48, 7.94], [3.08, 4.35, 9.41], [4.61, 7.64, 9.44], [4.61, 6.52, 11.02], [3.07, 5.43, 10.99], [3.08, 4.35, 12.53], [4.61, 7.62, 12.53], [4.61, 6.53, 14.07], [3.08, 5.44, 14.07], [3.08, 4.35, 15.61], [4.61, 7.61, 15.61], [4.61, 6.53, 17.14], [3.08, 5.44, 17.14], [3.08, 4.35, 18.68], [4.61, 7.61, 18.68], [4.62, 6.52, 20.24], [3.08, 5.44, 20.23], [3.08, 4.35, 21.77], [4.62, 7.59, 21.81], [4.61, 6.48, 23.4], [3.08, 5.4, 23.34], [3.08, 4.22, 24.85], [4.6, 7.69, 24.85], [4.61, 10.65, 8.18], [3.07, 9.83, 7.94], [3.08, 8.7, 9.41], [4.61, 11.99, 9.44], [4.61, 10.87, 11.02], [3.07, 9.79, 10.99], [3.08, 8.7, 12.53], [4.61, 11.97, 12.53], [4.61, 10.88, 14.07], [3.08, 9.79, 14.07], [3.08, 8.7, 15.61], [4.61, 11.96, 15.61], [4.61, 10.88, 17.14], [3.08, 9.79, 17.14], [3.08, 8.7, 18.68], [4.61, 11.96, 18.68], [4.62, 10.87, 20.22], [3.08, 9.78, 20.21], [3.08, 8.69, 21.74], [4.61, 11.97, 21.75], [4.6, 10.92, 23.33], [3.08, 9.84, 23.23], [3.08, 8.67, 24.61], [4.56, 12.04, 24.86], [0.01, 12.03, 52.6], [0.01, 5.49, 52.6], [3.08, 12.1, 52.41], [3.09, 5.58, 52.41], [0.0, 8.57, 51.12], [0.01, 2.05, 51.12], [4.36, 7.58, 51.18], [1.8, 1.04, 51.16], [1.48, 12.12, 51.35], [4.71, 5.6, 51.35], [1.45, 3.47, 51.51], [4.72, 10.01, 51.51], [4.7, 12.12, 51.35], [1.48, 5.6, 51.35], [4.72, 3.48, 51.51], [1.45, 10.0, 51.51], [1.8, 7.57, 51.17], [4.37, 1.05, 51.19], [3.09, 2.58, 50.78], [3.09, 9.11, 50.78], [3.08, 11.41, 49.97], [3.08, 4.89, 49.97], [6.15, 11.96, 49.85], [6.15, 5.44, 49.85], [6.15, 8.53, 49.26], [6.15, 2.01, 49.25], [3.08, 8.74, 48.94], [3.08, 2.22, 48.94], [3.08, 4.9, 47.9], [3.08, 11.43, 47.89], [4.38, -0.06, 47.89], [1.77, 6.47, 47.88], [1.39, 3.96, 47.78], [4.77, 10.48, 47.78], [1.33, 8.38, 47.67], [4.83, 1.85, 47.67], [4.77, 3.95, 47.77], [1.39, 10.48, 47.78], [4.83, 8.38, 47.67], [1.33, 1.86, 47.67], [1.77, -0.06, 47.88], [4.38, 6.47, 47.89], [0.0, 12.04, 47.66], [0.0, 5.51, 47.66], [3.08, 8.48, 46.38], [3.08, 1.96, 46.38], [6.15, 8.65, 46.19], [0.01, 2.13, 46.19], [3.08, 5.19, 45.88], [3.08, 11.72, 45.88], [6.15, 5.35, 45.68], [6.15, 11.88, 45.68], [3.09, 1.84, 44.45], [3.07, 8.38, 44.45], [1.34, 0.81, 44.29], [4.81, 7.34, 44.28], [4.4, 5.45, 44.35], [1.77, 11.97, 44.35], [4.52, 9.9, 44.31], [1.64, 3.37, 44.32], [1.75, 5.42, 44.35], [4.41, 11.94, 44.34], [1.65, 9.92, 44.31], [4.5, 3.37, 44.32], [4.84, 0.81, 44.28], [1.31, 7.32, 44.27], [0.02, 8.85, 44.13], [6.14, 2.35, 44.13], [6.14, 5.17, 43.01], [0.0, 11.71, 43.0], [3.09, 5.35, 42.78], [3.06, 11.88, 42.78], [3.06, 1.97, 42.42], [3.09, 8.5, 42.42], [6.15, 2.16, 42.18], [0.0, 8.69, 42.17], [6.15, 11.45, 41.09], [0.01, 4.93, 41.08], [1.32, 6.51, 40.92], [4.82, -0.01, 40.91], [4.52, 10.47, 40.87], [1.64, 3.94, 40.87], [4.41, 1.89, 40.86], [1.76, 8.4, 40.85], [1.65, 10.48, 40.86], [4.51, 3.96, 40.86], [1.76, 1.87, 40.85], [4.41, 8.39, 40.85], [4.82, 6.49, 40.92], [1.33, -0.04, 40.92], [3.07, 5.52, 40.74], [3.09, 12.05, 40.74], [0.0, 1.96, 39.52], [0.0, 8.49, 39.52], [3.07, 2.13, 39.32], [3.09, 8.66, 39.32], [0.0, 11.72, 39.01], [0.0, 5.19, 39.01], [3.07, 11.88, 38.82], [3.07, 5.36, 38.82], [0.01, 8.36, 37.59], [6.14, 1.86, 37.59], [1.32, 11.97, 37.48], [4.84, 5.44, 37.48], [4.41, 7.34, 37.42], [1.74, 0.81, 37.42], [1.45, 3.37, 37.44], [4.72, 9.89, 37.45], [4.83, 11.94, 37.48], [1.33, 5.42, 37.48], [4.72, 3.39, 37.44], [1.43, 9.9, 37.45], [1.76, 7.33, 37.41], [4.39, 0.8, 37.4], [3.1, 2.33, 37.26], [3.07, 8.87, 37.26], [3.07, 11.7, 36.15], [3.08, 5.19, 36.14], [0.01, 11.87, 35.92], [6.14, 5.35, 35.91], [6.14, 8.5, 35.55], [0.02, 1.98, 35.55], [3.08, 8.68, 35.31], [3.08, 2.16, 35.31], [3.07, 4.93, 34.22], [3.08, 11.46, 34.22], [4.4, -0.02, 34.06], [1.75, 6.51, 34.04], [1.45, 3.94, 34.01], [4.71, 10.47, 34.01], [1.33, 8.41, 33.99], [4.83, 1.88, 33.99], [4.73, 3.96, 33.99], [1.43, 10.48, 33.99], [4.84, 8.39, 33.98], [1.33, 1.87, 33.98], [1.75, -0.04, 34.05], [4.4, 6.49, 34.05], [6.14, 12.05, 33.87], [0.02, 5.53, 33.87], [3.08, 8.48, 32.65], [3.08, 1.96, 32.65], [6.15, 8.65, 32.45], [0.01, 2.13, 32.46], [3.08, 5.19, 32.14], [3.08, 11.72, 32.15], [6.15, 5.35, 31.95], [6.15, 11.88, 31.95], [3.08, 1.79, 30.7], [3.08, 8.3, 30.73], [1.31, 0.9, 30.48], [4.84, 7.36, 30.53], [4.38, 5.44, 30.63], [1.78, 12.03, 30.63], [4.47, 9.89, 30.61], [1.73, 3.35, 30.67], [1.77, 5.44, 30.63], [4.38, 12.03, 30.63], [1.68, 9.89, 30.62], [4.42, 3.35, 30.67], [4.84, 0.9, 30.48], [1.31, 7.36, 30.53], [0.0, 8.97, 30.46], [0.0, 2.54, 30.39], [0.0, 4.71, 29.49], [6.15, 11.56, 29.44], [3.08, 5.36, 29.1], [3.08, 11.94, 29.13], [3.08, 2.03, 28.37], [3.08, 8.44, 28.6], [6.15, 2.19, 28.45], [-0.0, 8.64, 28.52], [-0.0, 11.56, 27.56], [0.0, 5.0, 27.49], [1.31, 6.55, 27.51], [4.73, 12.99, 27.55], [4.49, 10.53, 27.65], [1.72, 4.08, 27.39], [4.66, 2.09, 26.97], [1.63, 8.49, 27.15], [1.67, 10.53, 27.65], [4.44, 4.08, 27.39], [1.5, 2.09, 26.97], [4.52, 8.49, 27.15], [4.84, 6.55, 27.51], [1.42, 12.99, 27.55], [3.08, 5.7, 27.09], [3.08, 11.87, 27.0], [6.15, 1.13, 25.96], [-0.0, 9.44, 26.15], [3.08, 0.99, 26.01], [3.08, 9.56, 26.06]], "largest_force_eV_per_A": 0.022}, "notes_on_the_results": {"warnings": ["The slab of NbO₂ carries a field, by which its levels are put 0.13 eV higher at the interface than in its middle. The values are less sure for that.", "Alone, the slab of NbO₂ has states deep in its gap, as a face that isn't fully reconstructed does. Its bare levels, the dipole and the work may therefore be far from a real surface's, and so may the line-up where the crystals hardly bond.", "The joined cell has next to no gap in r²SCAN, so the offsets depend on how the states there are filled.", "The joined cell has rearranged, moving an atom of O in NbO₂ by 1.2 Å, and another search could end elsewhere.", "In the joined cell, through much of the slab of NbO₂, some distances between neighbours have changed by about 0.4 Å beyond any strain, so it may no longer have the structure that is named."]}, "run_times": ["structure search with the learned potential PET-MAD and D3 (336 atoms): 1,556 s on 16 vCPUs (AMD EPYC).", "r²SCAN+rVV10 potentials and edges of a bulk crystal in our DFT code, 2 runs (2 to 48 atoms): 6 to 22 s each on 16 vCPUs (AMD EPYC, Intel Xeon).", "HSE06 band edges of a bulk crystal in our DFT code (2 atoms): 8 s on 16 vCPUs (Intel Xeon).", "HSE06 band edges of a bulk crystal in our DFT code (48 atoms): 22 s on 60 vCPUs (AMD EPYC).", "r²SCAN+rVV10 relaxation of a slab in our DFT code, 7 runs (144 to 336 atoms): 138 to 4,135 s each on 16 vCPUs (Intel Xeon).", "r²SCAN+rVV10 single point of a slab in our DFT code, 5 runs (144 to 336 atoms): 126 to 1,169 s each on 16 vCPUs (Intel Xeon)."]}